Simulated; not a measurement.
{"formula": "Y4Mg5Sn6", "space_group": "Cmc2_1", "property": "orbital make-up of the electronic states", "method": {"name": "r²SCAN, with Löwdin's projections of the states", "program": "our DFT code", "known_error": "In our tests on 61 crystals, our DFT code and VASP agreed within 0.05 eV on a centre and 1 point on a share nine times in ten, but another choice of orbitals often changes a share by 10 to 60% of itself, and typically moves a centre by 0.1 eV, or by 0.3 for an early metal's d and 0.7 for a metal's p."}, "notes": ["Our DFT code projects the states on free atoms' orbitals, made orthogonal by Löwdin's method, and our own script averages over energy, so counts and shares are approximate.", "A shell's centre is the mean energy of the middle 80% of its filled states, over all its element's atoms, and its marks are the means around their 10% and 90% points. Its count includes its share of the bonds, so a formally empty shell has one too.", "Energies are from the Fermi level, and states are counted down to −17 eV. A shell may have gaps between its marks, so its centre is a mean and needn't be a level. Weight in a distant band can pull a mark far out, and the centre too.", "Densities of states are of both spins, and are converged to about 5%, except beside narrow peaks and in dips. Those at the Fermi level are averaged over about 0.1 eV, so beside a steep edge they take in its tail.", "The rest of the states lies in shells that aren't named, such as most elements' outer s, or in no orbital, as between the atoms. Most metals' empty p shells aren't projected on, so their neighbours' counts and shares take in part of that weight.", "The d shell of Y is wide enough to take in part of the neighbours' states, so its weight in the filled states and at the Fermi level can be too high.", "These states are calculated without spin–orbit coupling, which would split Sn 5p."], "caution": "The crystal's structure or ground state is in some doubt; see the notes after the results.", "structure": {"cell": {"a": 4.636, "b": 20.692, "c": 16.448}, "sites": [["Y", "4a", 0, 0.0107, 0], ["Y", "4a", 0, 0.0321, 0.263], ["Y", "4a", 0, 0.1637, 0.7989], ["Y", "4a", 0, 0.1735, 0.4381], ["Mg", "4a", 0, 0.155, 0.1212], ["Mg", "4a", 0, 0.303, 0.1159], ["Mg", "4a", 0, 0.3408, 0.7665], ["Mg", "4a", 0, 0.3478, 0.4777], ["Mg", "4a", 0, 0.44, 0.1735], ["Sn", "4a", 0, 0.1138, 0.6141], ["Sn", "4a", 0, 0.229, 0.972], ["Sn", "4a", 0, 0.2353, 0.2653], ["Sn", "4a", 0, 0.4306, 0.6242], ["Sn", "4a", 0, 0.4293, 0.9059], ["Sn", "4a", 0, 0.4403, 0.3483]], "relaxed_in": "r²SCAN", "starting_structure": "a guess, made by putting other elements into a known structure and scaling its cell"}, "values": {"filled_shells": {"Y 4d": {"electrons_per_atom": 2.1, "centre_eV": -2.3, "lower_mark_eV": -6.4, "upper_mark_eV": -0.8}, "Sn 5s": {"electrons_per_atom": 1.5, "centre_eV": -7.8, "lower_mark_eV": -9.0, "upper_mark_eV": -4.8}, "Sn 5p": {"electrons_per_atom": 3.7, "centre_eV": -2.41, "lower_mark_eV": -4.4, "upper_mark_eV": -1.0}}, "states_at_the_fermi_level_per_eV_per_atom": 0.1, "mean_states_per_eV_per_atom_in_ranges_from_the_fermi_level": {"−1.5 to 0 eV": 0.39, "−0.3 to 0 eV": 0.11, "0 to 0.3 eV": 0.15, "0 to 1.5 eV": 0.5}, "shares_at_the_fermi_level_percent": {"Y 4d": 44, "Sn 5p": 44, "Sn 5s": 2, "the rest": 10}, "states_at_the_fermi_level_per_eV_per_atom_of_its_element": {"Y 4d": 0.17, "Sn 5s": 0.005, "Sn 5p": 0.11}}, "ground_state": {"method": "r²SCAN", "program": "our DFT code", "energy_above_hull_meV_per_atom": 14, "magnetic_order": "none"}, "notes_on_the_results": {"notes": ["Within 1.5 eV of the Fermi level the density of states, per eV and atom and averaged over about 0.1 eV, is highest (0.78) at the lower end of that range. Within 1.5 eV of the Fermi level it is lowest (0.088) at −0.05 eV.", "The remaining notes are on the crystal's structure and ground state.", "The ground state's bands, in r²SCAN, touch or overlap only slightly, and that functional can close a real gap."]}, "run_times": {"this_property": ["Our DFT code, r²SCAN single point with density of states (30 atoms, 192 k-points, 900-point k-mesh for the density of states): 16 min on 16 vCPUs (Intel Xeon)."]}}